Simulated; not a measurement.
{"series": "Selective deposition: SiH₃(NiPr₂) [(diisopropylamino)silane] on a layer of aniline on each surface", "what_changes": "the surface", "about": "These values are gathered from the members' own records, and the series may have further members that aren't given here. A pair of members is compared in the methods that have both. The methods disagree on it if two put it in opposite orders, each by more than any stated margin, and it's otherwise too close to tell if one is within that margin. Signs are counted likewise. A percentage is null where the mean size is within the margin. Agreement between methods doesn't show that they're right.", "quantities": [{"quantity": "the whole precursor's adsorption energy on the full layer, in eV", "methods_and_checks": ["Plane-wave PAW DFT on slabs in the DFT code. Learned potentials proposed the structures, r²SCAN+rVV10 converged them, and any other method is a single point on those. Energies have no zero-point terms. Each member has the fastest of its searched reactions, by transition-state theory at 250 °C and 10 Pa, so the sort can change along the series. A product can fall back until its by-product leaves, or until a further step uses it up, which is assumed to take a second. An H atom that splits off an arriving molecule on a metal is assumed not to return. The layer is one packing in a small periodic cell, on an ideal slab, and a missing molecule repeats in every cell. A real layer has a range of gaps, and boundaries and dirt, and can spread aside to make room. A co-reactant can also change it, as by hydrolysing a silane's remaining ligands. So these numbers don't say whether a real film grows. No barrier in a layer has been checked against a measurement. Forty cases on layers were searched again, from another seed and with twice the effort. In r²SCAN+rVV10, 76 bound states moved by 0.06 eV on average (5% of the binding), and three were lower by 0.2 to 0.9 eV. 126 reactions' tops moved by 0.15 eV (13% of their mean distance from the gas's level): 12 were lower by 0.2 to 1.3 eV, and 14 higher by 0.2 to 1.0. So the fastest rate at 250 °C moved over a hundredfold on 17 of 75 faces. Both searches share their potentials and their rules for sites, and can miss the same path. These are calculated steps on ideal slabs, and no forecast of whether or where a film grows, even where the methods agree. A rule that we built on such steps called 22 of 50 published cases of selective deposition rightly (44%), where always saying “no selectivity” gets 25."], "members": [{"member": "bare Ru(0001)", "r²SCAN+rVV10": -3.36, "rev-vdW-DF2": -2.81, "optB88-vdW": -2.66}, {"member": "bare W(110)", "r²SCAN+rVV10": -1.81, "rev-vdW-DF2": -1.5, "optB88-vdW": -1.53}]}, {"quantity": "the energy of the fastest reaction's top on the full layer, from the reactants, in eV"}, {"quantity": "the whole precursor's adsorption energy on the layer with one molecule missing, in eV", "methods_and_checks": ["Plane-wave PAW DFT on slabs in the DFT code. Learned potentials proposed the structures, r²SCAN+rVV10 converged them, and any other method is a single point on those. Energies have no zero-point terms. Each member has the fastest of its searched reactions, by transition-state theory at 250 °C and 10 Pa, so the sort can change along the series. A product can fall back until its by-product leaves, or until a further step uses it up, which is assumed to take a second. An H atom that splits off an arriving molecule on a metal is assumed not to return. The layer is one packing in a small periodic cell, on an ideal slab, and a missing molecule repeats in every cell. A real layer has a range of gaps, and boundaries and dirt, and can spread aside to make room. A co-reactant can also change it, as by hydrolysing a silane's remaining ligands. So these numbers don't say whether a real film grows. No barrier in a layer has been checked against a measurement. Forty cases on layers were searched again, from another seed and with twice the effort. In r²SCAN+rVV10, 76 bound states moved by 0.06 eV on average (5% of the binding), and three were lower by 0.2 to 0.9 eV. 126 reactions' tops moved by 0.15 eV (13% of their mean distance from the gas's level): 12 were lower by 0.2 to 1.3 eV, and 14 higher by 0.2 to 1.0. So the fastest rate at 250 °C moved over a hundredfold on 17 of 75 faces. Both searches share their potentials and their rules for sites, and can miss the same path. These are calculated steps on ideal slabs, and no forecast of whether or where a film grows, even where the methods agree. A rule that we built on such steps called 22 of 50 published cases of selective deposition rightly (44%), where always saying “no selectivity” gets 25."], "members": [{"member": "bare Ru(0001)", "r²SCAN+rVV10": -3.83, "rev-vdW-DF2": -3.27, "optB88-vdW": -3.11}, {"member": "bare W(110)", "r²SCAN+rVV10": -3.86, "rev-vdW-DF2": -3.33, "optB88-vdW": -3.24}]}, {"quantity": "the energy of the fastest reaction's top on the layer with one molecule missing, from the reactants, in eV"}]}